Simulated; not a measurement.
{"series": "Adsorption of WF6 on monoclinic ZrO₂(-111), beyond DFT", "what_changes": "how the surface is ended", "about": "These values are gathered from the members' own records, and the series may have further members that aren't given here. A pair of members is compared in the methods that have both. The methods disagree on it if two put it in opposite orders, each by more than any stated margin, and it's otherwise too close to tell if one is within that margin. Signs are counted likewise. A percentage is null where the mean size is within the margin. Agreement between methods doesn't show that they're right.", "quantities": [{"quantity": "adsorption energy, in eV", "methods_and_checks": ["Plane-wave PAW DFT, with one adsorbate in a periodic slab's cell. A learned potential proposed the poses, r²SCAN+rVV10 relaxed the best, and the other functionals took its lowest structure, which they relaxed again on metals and left as it was elsewhere, so another form may be lower in them. Each value is for the lowest structure found in which the adsorbate stays whole, counted from the clean slab and the free adsorbate, and is negative for binding. A member that reacted in every start, or in effect in its lowest structure, is missing. Reactions weren't searched for and no barrier was calculated, so a member with no remark on a lower product may be only metastable too. Members can also differ in their cell, as each one's coverage shows, and unlike surfaces in their slab's thickness and in how fully they're ended. The methods beyond DFT are single points on r²SCAN+rVV10's structures. The RPA takes the whole slab and PBEsol's orbitals, and rSE adds renormalised single excitations. A CCSD(T)-corrected value is RPA+rSE's on the slab, or failing that r²SCAN+rVV10's, plus CCSD(T)'s difference from it on a capped cluster."], "members": [{"member": "bare monoclinic ZrO₂(-111)", "note": "0.8 per nm²; W bonded to the surface's O at 1.86 Å; the search also met a lower product of a reaction, at -2.79 eV in r²SCAN+rVV10; in r²SCAN+rVV10 its class is unchecked against measurements; in RPA+rSE its class is unchecked against measurements", "RPA+rSE": -2.25, "RPA": -2.42, "r²SCAN+rVV10": -2.63, "rev-vdW-DF2": -2.03, "RPBE-D3": -1.51, "HSE06-D3": -2.67, "ωB97M-V": -2.69}, {"member": "hydroxylated monoclinic ZrO₂(-111), with 4.5 bridging OH per nm²", "note": "0.8 per nm²; W bonded to the surface's O at 1.96 Å, hydrogen-bonded, with 1 Zr–O bond of the slab opened; in r²SCAN+rVV10 its class is unchecked against measurements; in RPA+rSE its class is unchecked against measurements", "RPA+rSE": -2.47, "RPA": -2.62, "r²SCAN+rVV10": -2.86, "rev-vdW-DF2": -2.19, "RPBE-D3": -1.52, "HSE06-D3": -2.88, "ωB97M-V": -2.94}], "agreement": {"margin": 0.05, "all methods": {"on_each_member's_sign": {"agree": 2, "disagree": 0}, "on_each_pair's_order": {"agree": 0, "disagree": 0, "too_close_to_tell": 1}}, "RPA against RPA+rSE": {"on_each_member's_sign": {"agree": 2, "disagree": 0}, "on_each_pair's_order": {"agree": 1, "disagree": 0}, "mean_difference": -0.16, "mean_absolute_difference_as_percent_of_the_mean_size": 6.8, "mean_absolute_difference_in_changes_between_members_as_percent_of_their_mean_size": 9.1}, "r²SCAN+rVV10 against RPA+rSE": {"on_each_member's_sign": {"agree": 2, "disagree": 0}, "on_each_pair's_order": {"agree": 1, "disagree": 0}, "mean_difference": -0.385, "mean_absolute_difference_as_percent_of_the_mean_size": 16.3, "mean_absolute_difference_in_changes_between_members_as_percent_of_their_mean_size": 4.5}, "rev-vdW-DF2 against RPA+rSE": {"on_each_member's_sign": {"agree": 2, "disagree": 0}, "on_each_pair's_order": {"agree": 1, "disagree": 0}, "mean_difference": 0.25, "mean_absolute_difference_as_percent_of_the_mean_size": 10.6, "mean_absolute_difference_in_changes_between_members_as_percent_of_their_mean_size": 27.3}, "RPBE-D3 against RPA+rSE": {"on_each_member's_sign": {"agree": 2, "disagree": 0}, "on_each_pair's_order": {"agree": 0, "disagree": 0, "too_close_to_tell": 1}, "mean_difference": 0.845, "mean_absolute_difference_as_percent_of_the_mean_size": 35.8, "mean_absolute_difference_in_changes_between_members_as_percent_of_their_mean_size": 95.5}, "HSE06-D3 against RPA+rSE": {"on_each_member's_sign": {"agree": 2, "disagree": 0}, "on_each_pair's_order": {"agree": 1, "disagree": 0}, "mean_difference": -0.415, "mean_absolute_difference_as_percent_of_the_mean_size": 17.6, "mean_absolute_difference_in_changes_between_members_as_percent_of_their_mean_size": 4.5}, "ωB97M-V against RPA+rSE": {"on_each_member's_sign": {"agree": 2, "disagree": 0}, "on_each_pair's_order": {"agree": 1, "disagree": 0}, "mean_difference": -0.455, "mean_absolute_difference_as_percent_of_the_mean_size": 19.3, "mean_absolute_difference_in_changes_between_members_as_percent_of_their_mean_size": 13.6}}}]}